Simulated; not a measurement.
{"formula": "CaCm2S4", "space_group": "I-42d", "property": "Bader charges", "method": {"name": "r²SCAN, with Bader's analysis of the density", "program": "our DFT code", "known_error": "In our tests on over 100 crystals, our DFT code's and VASP's mean charges of an element differed by 0.01 e in the median, and by about 0.3 e at most, in perchlorates, where our DFT code's match a calculation with all the electrons."}, "notes": ["A Bader charge is not an oxidation state: in a salt it's usually smaller, and in an alloy it also counts how the atoms share the space.", "Our own script averages the atoms' charges, and gives any maximum of the density on a bond between two like atoms of a non-metal or metalloid to those atoms.", "The values leave out spin–orbit coupling.", "The remaining notes are on the crystal's structure and ground state.", "Nearly all the compounds of Cm from which the hull is built are copies of like elements' compounds, so a missing competing phase is likelier than usual.", "The gap in r²SCAN is typically 20 to 30% too narrow, by our tests.", "r²SCAN can choose the wrong magnetic order, or give one to a crystal that really has none."], "structure": {"cell": {"a": 8.488, "c": 8.522}, "sites": [["Ca", "4a", 0, 0, 0], ["Cm", "8d", 0.3706, 0.25, 0.125], ["S", "16e", 0.0718, 0.1798, 0.3078]], "relaxed_in": "r²SCAN", "starting_structure": "a guess, made by putting other elements into another crystal's structure, with its cell estimated from like compounds, by learned potentials and a fit to DFT's volumes"}, "values": {"mean_charges_e": {"Ca": 1.52, "Cm": 1.85, "S": -1.3}, "mean_basin_volumes_Å3": {"Ca": 13.0, "Cm": 18.8, "S": 25.7}}, "ground_state": {"method": "r²SCAN", "program": "our DFT code", "energy_above_hull_meV_per_atom": 18, "magnetic_order": "antiferromagnetic"}, "run_times": {"this_property": ["Our DFT code, r²SCAN single point with Bader charges (14 atoms, 5×5×5 k-mesh, spin-polarised): 41 s on 16 vCPUs (Intel Xeon)."]}}